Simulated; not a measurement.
{"series": "Competing phases: perovskite BaTiO₃ with 6 M for Ba in 8 formula units, with its cations in a quasi-random order, stress-free", "what_changes": "M", "about": "These values are gathered from the members' own records, and the series may have further members that aren't given here. A pair of members is compared in the methods that have both. The methods disagree on it if two put it in opposite orders, each by more than any stated margin, and it's otherwise too close to tell if one is within that margin. Signs are counted likewise. A percentage is null where the mean size is within the margin. Agreement between methods doesn't show that they're right.", "quantities": [{"quantity": "its energy over the compounds into which it could split, in meV per formula unit", "methods_and_checks": ["DFT in VASP at 0 K, in small ordered cells, from structures that the learned potential PET-MAD proposed. Each functional has its own relaxations, but for HSE06, which is on the r²SCAN+rVV10 structures. For such cells it has no check against measurements. A doped cell is one arrangement in one shape of cell, either of which can decide the sign of a change."], "members": [{"member": "Ca", "note": "As the cell repeats, its remaining Ba atoms form endless rows of sites under 4 Å apart. ", "r²SCAN+rVV10": 122.7, "PBEsol": 109.2, "LDA": 128.1, "HSE06": 106.3}, {"member": "Pb", "note": "As the cell repeats, its remaining Ba atoms form endless rows of sites under 4 Å apart.", "r²SCAN+rVV10": 14.1, "PBEsol": 12.5, "LDA": 9.3, "HSE06": 23.3}], "agreement": {"margin": 1.5, "all methods": {"on_each_member's_sign": {"agree": 2, "disagree": 0}, "on_each_pair's_order": {"agree": 1, "disagree": 0}}, "PBEsol against r²SCAN+rVV10": {"on_each_member's_sign": {"agree": 2, "disagree": 0}, "on_each_pair's_order": {"agree": 1, "disagree": 0}, "mean_difference": -7.55, "mean_absolute_difference_as_percent_of_the_mean_size": 11.0, "mean_absolute_difference_in_changes_between_members_as_percent_of_their_mean_size": 11.0}, "LDA against r²SCAN+rVV10": {"on_each_member's_sign": {"agree": 2, "disagree": 0}, "on_each_pair's_order": {"agree": 1, "disagree": 0}, "mean_difference": 0.3, "mean_absolute_difference_as_percent_of_the_mean_size": 7.5, "mean_absolute_difference_in_changes_between_members_as_percent_of_their_mean_size": 9.4}, "HSE06 against r²SCAN+rVV10": {"on_each_member's_sign": {"agree": 2, "disagree": 0}, "on_each_pair's_order": {"agree": 1, "disagree": 0}, "mean_difference": -3.6, "mean_absolute_difference_as_percent_of_the_mean_size": 18.7, "mean_absolute_difference_in_changes_between_members_as_percent_of_their_mean_size": 23.6}}}]}